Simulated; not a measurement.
{"series": "Local modes of Be_Si in 4H-SiC, by charge", "what_changes": "the charge", "about": "These values are gathered from the members' own records, and the series may have further members that aren't given here. A pair of members is compared in the methods that have both. The methods disagree on it if two put it in opposite orders, each by more than any stated margin, and it's otherwise too close to tell if one is within that margin. Signs are counted likewise. A percentage is null where the mean size is within the margin. Agreement between methods doesn't show that they're right.", "quantities": [{"quantity": "the harmonic wavenumber of the highest local vibrational mode of the defect's light atoms and their neighbours, in cm⁻¹", "methods_and_checks": ["Plane-wave PAW DFT in VASP, by finite displacements, in cells of 64 to 224 sites. Each method relaxes the defect itself, on one fixed lattice. A mode counts as local only outside the host's phonon bands, so a defect with none may still vibrate faster than one whose mode lies in a gap between them. Another method's value is for the mode that is highest in r²SCAN, though it may not be that method's own highest. It's r²SCAN's value times their ratio, which may be from a smaller cell or fewer k-points. A small v is a vacancy. For modes of heavier atoms, r²SCAN passed a check against 45 measured lines in semiconductors, with none in an oxide. It found no mode for one. Its harmonic values of the rest were 2.0% off on average and 9% at worst, and its changes between defects in one host were 8% off, with the right sign in 269 of the 270 that were over 3%. HSE06 was about 2% off, and PBEsol and RPBE 3 to 4% too low."], "members": [{"member": "-2", "note": "In r²SCAN it lies in the gap between the host's phonon bands, from 627 to 740 cm⁻¹. It's mostly a motion of the atoms about the light ones.", "r²SCAN": 700.0, "HSE06": 702.0, "PBEsol": 686.0, "RPBE": 693.0}, {"member": "-1", "note": "In r²SCAN it lies in the gap between the host's phonon bands, from 627 to 740 cm⁻¹. The light atom with the largest share is Be (31%), which is nearest to C at 1.83 Å and C at 1.83 Å.", "r²SCAN": 710.0, "HSE06": 728.0}, {"member": "0", "note": "In r²SCAN it lies in the gap between the host's phonon bands, from 627 to 740 cm⁻¹. The light atom with the largest share is Be (22%), which is nearest to C at 1.78 Å and C at 1.87 Å. Its spin is undecided.", "r²SCAN": 720.0}], "agreement": {"margin": 10.0, "all methods": {"on_each_member's_sign": {"agree": 2, "disagree": 0}, "on_each_pair's_order": {"agree": 0, "disagree": 0, "too_close_to_tell": 1}}, "HSE06 against r²SCAN": {"on_each_member's_sign": {"agree": 2, "disagree": 0}, "on_each_pair's_order": {"agree": 0, "disagree": 0, "too_close_to_tell": 1}, "mean_difference": 10.0, "mean_absolute_difference_as_percent_of_the_mean_size": 1.4, "mean_absolute_difference_in_changes_between_members_as_percent_of_their_mean_size": null}}}]}